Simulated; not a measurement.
{"formula": "BaPtCm2O5", "space_group": "P4/mbm", "property": "magnetic ground state among collinear orders", "method": {"name": "r²SCAN", "program": "dft", "known_error": "On compounds of Ce, Yb and the actinides in our tests, it told rightly whether a magnet has a net moment or is an antiferromagnet in 29 of 41, and gave moments to 30 of 43 that have no magnetic order."}, "notes": ["The moments are spins alone, and a site's is that within a sphere whose radius is about 0.4 of its atom's shortest bond.", "The values with spin–orbit coupling rest on a further run, with no atom moved and the spins started along c. All the others leave it out.", "Nearly all the compounds of Cm from which the hull is built are copies of like elements' compounds, so a missing competing phase is likelier than usual.", "The gap in r²SCAN is typically 20 to 30% too narrow, by our tests.", "With spin–orbit coupling a gap in r²SCAN is usually too narrow, so it needn't be nearer the real one than the gap without."], "caution": "Some of these results are doubtful; see the notes after them.", "values": {"magnetic_order": "antiferromagnetic", "kind_of_order_is_decided_in_this_method": true, "net_moment_μB_per_formula_unit": 0.0, "site_moments_μB": {"Cm": [6.31, -6.31]}, "with_spin_orbit": {"sizes_of_spin_moments_μB": {"Cm": 6.13}}, "without_it_on_the_same_k_points": {"sizes_of_spin_moments_μB": {"Cm": 6.31}}, "list_of_orders": [{"order": "the ground state's order (spins opposed in none of the Cm–Cm pairs at 3.31 Å, all at 3.52 Å, none at 4.97 Å and all at 5.93 Å)", "energy_meV_per_magnetic_atom": -19.3}, {"order": "spins opposed in none of the Cm–Cm pairs at 3.31 Å, all at 3.52 Å, none at 4.97 Å and none at 5.93 Å", "energy_meV_per_magnetic_atom": -19.0}, {"order": "spins opposed in all of the Cm–Cm pairs at 3.31 Å, half at 3.52 Å, all at 4.97 Å and none at 5.93 Å", "energy_meV_per_magnetic_atom": -13.2}, {"order": "spins opposed in all of the Cm–Cm pairs at 3.31 Å, half at 3.52 Å, all at 4.97 Å and all at 5.93 Å", "energy_meV_per_magnetic_atom": -12.9}, {"order": "parallel spins", "energy_meV_per_magnetic_atom": 0}]}, "structure": {"cell": {"a": 6.72, "c": 5.935}, "sites": [["Ba", "2a", 0, 0, 0], ["Pt", "2d", 0, 0.5, 0], ["Cm", "4h", 0.174, 0.674, 0.5], ["O", "2b", 0, 0, 0.5], ["O", "8k", 0.359, 0.859, 0.253]], "relaxed_in": "r²SCAN", "starting_structure": "a guess, made by putting other elements into another crystal's structure, with its cell estimated from like compounds, by learned potentials and a fit to DFT's volumes"}, "ground_state": {"method": "r²SCAN", "program": "dft", "energy_above_hull_meV_per_atom": 0}, "notes_on_the_results": {"notes": ["By their coarse meshes of k-points, the list's energies can be several meV off.", "Spins are parallel out to 3.31 Å, and opposed in all of the Cm–Cm pairs at 3.51 Å and in none at 4.97 Å. The pairs that O bridges at over 140° are Cm–O–Cm at 4.97 Å (180°), all parallel.", "This is the lowest state found from 11 collinear starts. The list's distances and energies, per Cm, are from rougher runs with fewer k-points, on the structure relaxed from parallel spins. With the two compared states relaxed and with the full k-points, this state lies 19.5 meV per Cm below parallel spins. The list leaves out further states, from −12.1 up.", "The ground state's band edges weren't searched for again with spin–orbit coupling, so its gap with that may be too wide."]}}